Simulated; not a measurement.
{"title": "Diffusion of P through ZrSi₂, as an interstitial", "series": ["Light impurities in ZrSi₂, between the sites", "P in silicides, between the sites"], "method": "Plane-wave PAW DFT in VASP 6.6.1, in a neutral periodic cell of the ideal crystal, of fixed size, with no spin–orbit coupling. The supercells have no spin, though PBEsol tested the guest's main structures for a moment. The learned potentials PET-MAD-S 1.6 and PET-OMat-S 1.0 proposed structures and shaped the optimiser's steps, and give none of the values. r²SCAN relaxed them with quicker settings: a coarse 2×2×2 k-mesh, a smearing of 0.2 eV, a cutoff of 400 eV, and softer PAW datasets, some with fewer semicore shells. Those also gave the guest's force constants, by central differences with the host held still. Its final energies are single points at 500 eV, with the recommended or harder datasets, on a 4×4×4 mesh in the coarse mesh's density (Harris's energy), extrapolated from a smearing of 0.1 eV to none. For those each structure was given any symmetry that it had within 0.1 Å, and stretched to those datasets' lattice, which was relaxed at 800 eV. r²SCAN+rVV10, PBEsol and RPBE gave single points at those structures on the coarse mesh, stretched to each one's own lattice (for r²SCAN+rVV10 only to first order, by the pressure), and take r²SCAN's correction for the mesh and its force constants. Each relaxed its own gases and elements.", "search": "Between them the potentials found 25 forms and tried 209 paths. r²SCAN's runs on those that could matter numbered 55 for single points, 5 for relaxations and 12 for searches for saddles. Each new saddle that converged was followed down to its ends. Twenty random cases were searched again, harder and from another seed but with the same potentials. They gave no path that was over 0.02 eV (1%) lower. The guest may push out a host atom that stays near, but the crystal has no other defect. In a real film, grain boundaries are often much faster than the lattice.", "definitions": "A migration barrier is the highest saddle of the lowest path found on which the guest can travel without end in those directions, over its lowest form. Directions are on the conventional cell's three axes. The diffusivity is a lone interstitial's, from harmonic transition-state theory for each hop found, summed over the crystal's network of them. It counts only the guest's own vibrations, and leaves out the host's, tunnelling, recrossing, expansion, melting and changes of phase. The theory fails where a barrier is under a few kT, and an error of 0.1 eV is 0.75 decades at 400 °C. The activation energy and D₀ are those of the tangent to ln D against 1/kT. The permeability is the interstitials' steady flux times a film's thickness, with 1 bar of each named gas on one side and no guest on the other. It assumes a dilute solution, surfaces in equilibrium with the gases, and that no compound of the guest forms, so under a reactive gas it's only a coefficient, to be scaled down to the guest's real activity. A relaxation volume is the defect's swelling of the crystal at a fixed shape: the rise in the cell's pressure times its volume, over the bulk modulus for an even scaling of the perfect crystal. A free crystal's can differ much where the crystal is anisotropic or its atoms shift under pressure, and a small one even in sign. The strain energy is roughly what the even swelling would release, and hasn't been taken off.", "known_errors": "We found no sound measurement for this sort of guest and host, so these values are unchecked. In tests, a still finer mesh moved barriers by up to 0.04 eV (3%) in eight cases, harder datasets at 600 eV by up to 0.01 eV (1%) in six, and a self-consistent density by as much in five. The fine mesh's own correction can be 0.2 eV (about 10%), so the path that the coarse one chose may not be quite the lowest. The cell's size wasn't tested. Relaxation volumes come from the coarse mesh, and were up to 12% off for five interstitials, and probably about 20% for copper's vacancy, though one doubtful test gave 50%. A hop that seemed to lie well under the highest had only one single point, which can miss its top.", "doubts": ["Some of these results are doubtful; see the notes after them."], "host": {"name": "ZrSi₂", "structure": "ZrSi₂ type (C49)", "space_group": "Cmcm (63)", "r²SCAN lattice constants, Å": [3.688, 14.867, 3.666], "r²SCAN bulk modulus, under a uniform stretch with no relaxation, GPa": 136, "supercell": "120 sites, about 14 Å or more from their images", "formation energy, eV per atom": {"r²SCAN": -0.66, "r²SCAN+rVV10": -0.68, "PBEsol": -0.76, "RPBE": -0.63}, "r²SCAN mean Bader charges, e": {"Zr": 1.41, "Si": -0.71}}, "traps": "In r²SCAN, the Si vacancy binds this guest by 3.91 eV. In r²SCAN, the Zr vacancy binds this guest by 2.41 eV. That vacancy isn't a plain one: with the guest a host atom takes another element's site. With vacancies in equilibrium, r²SCAN has at most about 10^-22 of the guests as interstitials at 400 °C. So a measured diffusivity would be that much lower, unless the guest moves faster with vacancies, which wasn't calculated. Such traps lower the effective diffusivity, but not the steady permeation by interstitials.", "values": {"migration barrier along [1 0 0], eV": {"static": {"r²SCAN": 1.07, "r²SCAN+rVV10": 1.09, "PBEsol": 1.01, "RPBE": 0.94}, "with zero-point energies": {"r²SCAN": 1.06, "r²SCAN+rVV10": 1.07, "PBEsol": 1.0, "RPBE": 0.93}}, "migration barrier within the (0 1 0) plane, eV": {"note": "In PBEsol and RPBE this barrier is an estimate, as the highest hop there has no final energy. That hop keeps its height, with the quicker settings, relative to the nearest saddle in energy that has one.", "static": {"r²SCAN": 1.13, "r²SCAN+rVV10": 1.16, "PBEsol": 1.07, "RPBE": 1.01}, "with zero-point energies": {"r²SCAN": 1.12, "r²SCAN+rVV10": 1.14, "PBEsol": 1.05, "RPBE": 1.0}}, "migration barrier in all three dimensions, eV": {"static": {"r²SCAN": 2.67, "r²SCAN+rVV10": 2.72, "PBEsol": 2.69, "RPBE": 2.44}, "with zero-point energies": {"r²SCAN": 2.68, "r²SCAN+rVV10": 2.73, "PBEsol": 2.7, "RPBE": 2.44}}, "agreement": "r²SCAN, r²SCAN+rVV10, PBEsol and RPBE put the lowest static barrier from 0.94 to 1.09 eV, a spread of 14% of r²SCAN's value.", "diffusivity in the fastest direction": {"direction, in r²SCAN at 400 °C": "along [1 0 0]", "log₁₀ D, with D in m²/s": {"100 °C": {"r²SCAN": -21.0, "r²SCAN+rVV10": -21.2, "PBEsol": -20.2, "RPBE": -19.2}, "400 °C": {"r²SCAN": -14.7, "r²SCAN+rVV10": -14.9, "PBEsol": -14.3, "RPBE": -13.7}, "800 °C": {"r²SCAN": -11.9, "r²SCAN+rVV10": -12.0, "PBEsol": -11.6, "RPBE": -11.3}}, "activation energy at 400 °C, eV": {"r²SCAN": 1.02, "r²SCAN+rVV10": 1.04, "PBEsol": 0.97, "RPBE": 0.89}, "log₁₀ D₀ at 400 °C, with D₀ in m²/s": {"r²SCAN": -7.1, "r²SCAN+rVV10": -7.1, "PBEsol": -7.0, "RPBE": -7.1}}, "diffusivity in the slowest direction": {"direction, in r²SCAN at 400 °C": "along [0 1 0]", "log₁₀ D, with D in m²/s": {"100 °C": {"r²SCAN": -42.8, "r²SCAN+rVV10": -43.5, "PBEsol": -43.0, "RPBE": -39.7}, "400 °C": {"r²SCAN": -26.7, "r²SCAN+rVV10": -27.1, "PBEsol": -26.7, "RPBE": -25.1}, "800 °C": {"r²SCAN": -19.3, "r²SCAN+rVV10": -19.5, "PBEsol": -19.1, "RPBE": -18.2}}, "activation energy at 400 °C, eV": {"r²SCAN": 2.68, "r²SCAN+rVV10": 2.73, "PBEsol": 2.71, "RPBE": 2.44}, "log₁₀ D₀ at 400 °C, with D₀ in m²/s": {"r²SCAN": -6.7, "r²SCAN+rVV10": -6.6, "PBEsol": -6.4, "RPBE": -6.8}}, "log₁₀ of the permeability in the fastest direction, in atoms m⁻¹ s⁻¹": {"under P₂": {"100 °C": {"r²SCAN": -24.3, "r²SCAN+rVV10": -22.5, "PBEsol": -19.9, "RPBE": -25.5}, "400 °C": {"r²SCAN": -5.7, "r²SCAN+rVV10": -4.7, "PBEsol": -3.2, "RPBE": -6.4}, "800 °C": {"r²SCAN": 3.0, "r²SCAN+rVV10": 3.6, "PBEsol": 4.6, "RPBE": 2.6}}, "under PH₃ and H₂": {"100 °C": {"r²SCAN": -30.7, "r²SCAN+rVV10": -28.8, "PBEsol": -27.6, "RPBE": -29.7}, "400 °C": {"r²SCAN": -6.8, "r²SCAN+rVV10": -5.8, "PBEsol": -5.1, "RPBE": -6.3}, "800 °C": {"r²SCAN": 4.4, "r²SCAN+rVV10": 5.1, "PBEsol": 5.5, "RPBE": 4.7}}}}, "the lowest form, in r²SCAN": {"form": "The guest is on a site of Si, 0.38 Å from its centre. An atom of Si (2.3 Å from the guest) lies off the sites, or shares one.", "guest's nearest atoms' distances, Å": {"Si": [2.34, 2.42, 2.42], "Zr": [2.63, 2.8, 2.8, 2.98]}, "guest's Bader charge, e": -1.32, "guest's Bader volume, Å³": 19.2, "quanta of the guest's vibrations, meV": [29, 30, 41], "relaxation volume, Å³": 15.3, "strain energy of the fixed cell, eV": 0.05, "atoms around the guest (x y z from it, Å)": "Si 2.21 0.78 0.00; Si -1.54 0.00 -1.87; Si -1.54 0.00 1.87; Zr -1.51 -2.15 0.00; Zr 0.37 2.10 -1.82; Zr 0.37 2.10 1.82; Zr 2.22 -1.99 0.00; Si 2.25 -0.03 -2.16; Si 2.25 -0.03 2.16; Si -1.48 2.97 0.00; Si -3.36 -0.01 0.00; Si 0.39 -2.94 -1.84; Si 0.39 -2.94 1.84"}, "the highest saddle for travel along [1 0 0], in r²SCAN": {"on a hop in which": "the guest moves 2.08 Å, an atom of Si moves 1.95 Å and an atom of Si moves 1.94 Å", "form": "The guest lies 1.67 Å from the nearest site, which is one of Si.", "guest's nearest atoms' distances, Å": {"Si": [2.17, 2.18, 2.38, 2.46, 2.55], "Zr": [2.64, 2.7]}, "guest's Bader charge, e": -1.79, "guest's Bader volume, Å³": 18.1, "quanta of the guest's vibrations across the path, meV": [33, 38], "relaxation volume, Å³": 19.4, "strain energy of the fixed cell, eV": 0.08, "atoms around the guest (x y z from it, Å)": "Si 0.32 0.60 2.06; Si -2.10 0.53 -0.27; Si 0.39 0.50 -2.30; Si 2.38 0.52 -0.34; Si 0.31 -2.51 -0.30; Zr 0.29 2.61 -0.23; Zr -1.55 -1.55 1.58; Zr -1.57 -1.60 -2.12; Zr 2.15 -1.57 1.57; Zr 2.19 -1.62 -2.14"}, "the highest saddle for travel within the (0 1 0) plane, in r²SCAN": {"on a hop in which": "an atom of Si moves 1.76 Å and an atom of Si moves 1.76 Å", "form": "The guest is on a site of Si, 0.03 Å from its centre. Site with no atom of its own within 0.7 Å: Si (3.7 Å from the guest). An atom of Si (3.9 Å from the guest) lies off the sites, or shares one. An atom of Si (3.9 Å from the guest) lies off the sites, or shares one.", "guest's nearest atoms' distances, Å": {"Si": [2.57, 2.57, 2.65, 2.65], "Zr": [2.77, 2.79, 2.8, 2.8]}, "guest's Bader charge, e": -1.08, "guest's Bader volume, Å³": 19.6, "quanta of the guest's vibrations, meV": [26, 27, 35], "relaxation volume, Å³": 18.8, "strain energy of the fixed cell, eV": 0.07, "atoms around the guest (x y z from it, Å)": "Si 1.66 0.04 -1.96; Si 1.66 0.04 1.96; Si -1.87 0.01 -1.87; Si -1.87 0.01 1.87; Zr -1.81 -2.10 0.00; Zr 1.81 -2.12 0.00; Zr -0.01 2.13 -1.81; Zr -0.01 2.13 1.81; Si 1.91 2.92 0.00; Si 0.01 -2.96 -1.85; Si 0.01 -2.96 1.85"}, "the highest saddle for travel in all three dimensions, in r²SCAN": {"on a hop in which": "the guest moves 2.04 Å", "form": "The guest lies 1.85 Å from the nearest site, which is one of Si.", "guest's nearest atoms' distances, Å": {"Si": [2.14, 2.14], "Zr": [2.41, 2.41, 2.43]}, "guest's Bader charge, e": -1.83, "guest's Bader volume, Å³": 17.8, "quanta of the guest's vibrations across the path, meV": [49, 58], "relaxation volume, Å³": 27.8, "strain energy of the fixed cell, eV": 0.16, "atoms around the guest (x y z from it, Å)": "Si 2.12 -0.24 0.00; Si -2.12 -0.24 0.00; Zr 0.00 -1.10 -2.14; Zr 0.00 -1.10 2.14; Zr 0.00 2.43 0.00; Si 1.86 1.40 -1.86; Si 1.86 1.40 1.86; Si -1.86 1.40 -1.86; Si -1.86 1.40 1.86; Si 0.00 -3.16 0.00"}, "path": {"about": "These hops can be repeated without end, with any steps between forms that differ by under 0.35 Å, which are taken to have no barrier and aren't listed. Energies here are r²SCAN's with the quicker settings, which can be 0.1 eV or more off, over form A, which is the lowest. A form with no energy wasn't fully relaxed in DFT, and its shape may be a learned potential's.", "forms": {"A": {"energy, eV": 0.0, "form": "The guest is on a site of Si, 0.38 Å from its centre. An atom of Si (2.3 Å from the guest) lies off the sites, or shares one.", "guest's nearest atoms' distances, Å": {"Si": [2.34, 2.42, 2.42], "Zr": [2.63, 2.8, 2.8, 2.98]}}, "B": {"energy, eV": 0.07, "form": "The guest is on a site of Si, 0.36 Å from its centre. An atom of Si (2.3 Å from the guest) lies off the sites, or shares one.", "guest's nearest atoms' distances, Å": {"Si": [2.3, 2.44, 2.44], "Zr": [2.63, 2.82, 2.82, 2.93]}}, "C": {"energy, eV": 0.15, "form": "The guest is on a site of Si, 0.02 Å from its centre. An atom of Si (4.2 Å from the guest) lies off the sites, or shares one.", "guest's nearest atoms' distances, Å": {"Si": [2.44, 2.65, 2.65, 2.67], "Zr": [2.77, 2.78, 2.8, 2.83]}}}, "hops": [{"from": "A", "to": "B", "in which": "the guest moves 2.08 Å, an atom of Si moves 1.95 Å and an atom of Si moves 1.94 Å", "top, eV": 1.11}, {"from": "B", "to": "A", "in which": "the guest moves 2.08 Å, an atom of Si moves 1.95 Å and an atom of Si moves 1.94 Å", "top, eV": 1.11}, {"from": "A", "to": "C", "in which": "an atom of Si moves 1.75 Å and an atom of Si moves 1.75 Å", "top, eV": 1.0}, {"from": "C", "to": "C", "in which": "an atom of Si moves 1.76 Å and an atom of Si moves 1.76 Å", "top, eV": 0.97}, {"from": "C", "to": "A", "in which": "an atom of Si moves 1.75 Å and an atom of Si moves 1.75 Å", "top, eV": 1.0}]}, "notes_on_the_results": {"doubts": ["In the lowest interstitial at least one of the host's atoms has left its own site, which may take a high barrier. The values assume that such an atom stays near, though it may go off altogether and leave the guest with a vacancy. By the quicker settings, the guest in the undisturbed crystal lies about 1.2 eV higher, and would have a higher solution energy, a stronger binding to vacancies and perhaps a lower barrier, by up to that much.", "At a limiting saddle it's mostly the host's atoms that move, so its prefactor assumes a quantum of 20 meV for them."]}, "run_times": ["a perfect crystal, relaxed in r²SCAN in VASP, 4 runs (2 to 6 atoms): 74 to 1,151 s each on 32 vCPUs (AMD EPYC, Intel Xeon).", "a perfect crystal, relaxed in PBEsol in VASP, 3 runs (2 to 6 atoms): 35 to 1,003 s each on 32 vCPUs (AMD EPYC).", "a perfect crystal, relaxed in RPBE in VASP, 3 runs (2 to 6 atoms): 33 to 723 s each on 32 vCPUs (AMD EPYC, Intel Xeon).", "a perfect crystal, relaxed in r²SCAN+rVV10 in VASP, 3 runs (2 to 6 atoms): 77 to 1,486 s each on 32 vCPUs (AMD EPYC).", "a reference gas, relaxed in r²SCAN in VASP, with its vibrations, 3 runs (2 to 4 atoms): 186 to 377 s each on 16 vCPUs (AMD EPYC).", "a reference gas, relaxed in PBEsol in VASP, with its vibrations, 3 runs (2 to 4 atoms): 65 to 195 s each on 16 vCPUs (AMD EPYC, Intel Xeon).", "a reference gas, relaxed in RPBE in VASP, with its vibrations, 3 runs (2 to 4 atoms): 90 to 153 s each on 16 vCPUs (AMD EPYC).", "a reference gas, relaxed in r²SCAN+rVV10 in VASP, with its vibrations, 3 runs (2 to 4 atoms): 446 to 859 s each on 16 vCPUs (AMD EPYC).", "single points in r²SCAN and r²SCAN+rVV10 in VASP, with Bader charges by critic2, and r²SCAN's levels on the fine mesh, 10 runs (120 to 121 atoms): 3,486 to 10,625 s each on 32 vCPUs (AMD EPYC, Intel Xeon).", "a PBEsol single point in VASP, on the coarse mesh, 10 runs (120 to 121 atoms): 550 to 1,058 s each on 16 vCPUs (AMD EPYC, Intel Xeon).", "a RPBE single point in VASP, on the coarse mesh, 10 runs (120 to 121 atoms): 680 to 1,151 s each on 16 vCPUs (AMD EPYC, Intel Xeon).", "a search for forms and paths with the learned potential PET-MAD-S 1.6, which only proposes structures (121 atoms): 3,780 s on 8 vCPUs (AMD EPYC).", "a search for forms and paths with the learned potential PET-OMat-S 1.0, which only proposes structures (121 atoms): 1,316 s on 8 vCPUs (AMD EPYC).", "the choice of the next runs, with any further paths from the learned potential PET-MAD-S 1.6, 17 runs: 2 to 571 s each on 4 vCPUs (AMD EPYC, Intel Xeon).", "a r²SCAN single point in VASP, to screen a proposed structure, 55 runs (121 atoms): 568 to 2,068 s each on 16 vCPUs (AMD EPYC, Intel Xeon).", "a r²SCAN relaxation in VASP, with the guest's force constants, 5 runs (121 atoms): 2,208 to 4,430 s each on 32 vCPUs (AMD EPYC, Intel Xeon).", "a r²SCAN search for a saddle in VASP, with the guest's force constants and a descent to its ends, 11 runs (121 atoms): 2,365 to 20,382 s each on 32 vCPUs (AMD EPYC, Intel Xeon).", "a r²SCAN search for a saddle in VASP, from an elastic band, with the guest's force constants and a descent to its ends (121 atoms): 16,825 s on 32 vCPUs (Intel Xeon).", "PBEsol single points in VASP, with and without spin, 2 runs (121 atoms): 1,746 to 1,823 s each on 16 vCPUs (AMD EPYC)."]}